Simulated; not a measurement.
{"formula": "Zr5Mn4Ir", "space_group": "P4/mmm", "property": "plasma frequency and Fermi velocity", "method": {"name": "r²SCAN", "program": "The DFT code and BoltzTraP2 26.3.1", "known_error": "In our tests on 28 metals, its plasma frequencies missed the measured ones by 13% in the median and were mostly too high, most of all in the magnets Fe and FeSn, at 1.7 and 2.6 times the measured."}, "notes": ["BoltzTraP2 interpolated the bands from 759 irreducible k-points. The sums over the Fermi surface are at 300 K, without spin–orbit coupling. The plasma frequency is Drude's, unscreened. All electrons are taken to have one mean free path λ, which isn't calculated. Correlations that make electrons heavier are left out.", "These are the figures of the magnetic order that is given, and can change much with that order.", "The remaining notes are on the crystal's structure and ground state.", "r²SCAN can give a metal moments that are too large, or that the real one lacks, and can choose the wrong order.", "r²SCAN's large moments on Mn made several metals' volumes over 5% too large in our tests."], "caution": "The crystal's structure or ground state is in some doubt; see the notes after the results.", "values": {"plasma_frequency_eV": 2.42, "rms_fermi_velocity_1e5_m_per_s": 2.2, "resistivity_times_mean_free_path_1e-16_ohm_m2": 21.1, "lowest_plasma_frequency_eV": 0.91, "highest_plasma_frequency_eV": 2.89, "resistivity_times_mean_free_path_along_best_axis_1e-16_ohm_m2": 14.8, "resistivity_times_mean_free_path_along_worst_axis_1e-16_ohm_m2": 156}, "structure": {"cell": {"a": 3.103, "c": 19.38}, "sites": [["Zr", "1a", 0, 0, 0], ["Zr", "2g", 0, 0, 0.2055], ["Zr", "2g", 0, 0, 0.4073], ["Mn", "2h", 0.5, 0.5, 0.1016], ["Mn", "2h", 0.5, 0.5, 0.306], ["Ir", "1d", 0.5, 0.5, 0.5]], "relaxed_in": "r²SCAN", "starting_structure": "a guess, made by putting other elements into a known structure and scaling its cell"}, "ground_state": {"method": "r²SCAN", "program": "dft", "energy_above_hull_meV_per_atom": 141, "magnetic_order": "antiferromagnetic"}, "notes_on_the_results": {"notes": ["The plasma frequency is 2.89 eV in the ab plane and 0.91 along c, with a root mean square of 2.42. On their own k-mesh, these sums have 0.87 states per eV and atom at the Fermi level.", "The resistivity times λ is 14.8 × 10⁻¹⁶ Ω m² in the ab plane and 156 along c, with a harmonic mean of 21.1.", "The remaining notes are on the crystal's structure and ground state.", "The crystal's relaxation moved far from the starting structure."]}, "run_times": {"this_property": ["r²SCAN single point with band energies, 8 runs (10 atoms, 484 k-points, spin-polarised): from 27 s (bands at 63 k-points) to 59 s (bands at 320 k-points) on 16 vCPUs (AMD EPYC), summing to 5.8 min.", "BoltzTraP2, band interpolation and Boltzmann transport, 4 runs (10 atoms, 18 bands): from 5 s (63 irreducible k-points) to 10 s (759 irreducible k-points) on 4 vCPUs (AMD EPYC), summing to 27 s.", "Together these used 94 vCPU-minutes."]}}